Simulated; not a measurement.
{"subject": "Segregation of S to the Σ5 (210)[001] symmetric tilt boundary of Rh (fcc)", "series": ["Guests at the Σ5 (210)[001] symmetric tilt boundary of Rh (fcc), in which the guest changes", "S at the grain boundaries of Rh (fcc), in which the boundary changes", "S at the Σ5 (210)[001] symmetric tilt boundary of fcc metals, in which the host changes"], "method": "Plane-wave PAW r²SCAN, at a cutoff of 450 eV, with no spin–orbit coupling, zero-point energy or entropy. The periodic cell has 150 sites and one guest for every 0.81 nm² of the boundary, 8.5 Å from its images. Its size is fixed, and its second boundary, whose atoms are held, is 13.1 Å away. The learned potential PET-MAD proposed forms at the boundary from 62 starts. r²SCAN relaxed 6 of those forms, mostly the likeliest to be lowest. The perfect crystal, in a cell of 108 sites, was searched likewise. The starts had the guest both on sites and in holes, and an atom that it replaces goes to the perfect crystal. A guest beside a vacancy wasn't tried, and a large one may lie lower there. Relaxations ran to 0.015 eV/Å, looser than the program's default, on 5 k-points with a Gaussian smearing of 0.25 eV. Each energy is a single point on 25 k-points, at a smearing of 0.15 eV, with a search for lower electronic states, extrapolated to no smearing. In those the program solves a few k-points and interpolates to the rest, which isn't its default, and the search's trials take a coarser mesh. The other cells' meshes are about as dense. The other methods are such single points on r²SCAN's lowest structures, scaled to their own volume of Rh: PBEsol (360 eV, lengths × 0.9943) and RPBE (360 eV, lengths × 1.0142). Neighbours are an element's atoms up to 1.25 times as far as its nearest. A segregation energy is a form's energy less that of the guest's lowest form in the perfect crystal, so a negative one means that the boundary binds it. Whether the guest would dissolve or precipitate isn't tested.", "known_errors": "In our tests on 14 cases in metals, twice the area moved the lowest segregation energy by 0.04 eV on average (6% of the mean size, and at most 0.20 eV), and the change in the work of separation by 0.05 eV on average (5% of the mean size, and at most 0.39 eV). Harder searches on other potentials found a form over 0.05 eV lower, in the bulk or at the boundary, in none of 40 random cases, and on the faces in 1 of 40.", "lab_check": "This sort missed its lab check, of segregation energies in metals. Differences between guests' enthalpies in one metal were off by 0.43 eV, or 139% of their measured size. The median of three of our higher-energy boundaries stood for a polycrystal. Ours is the lowest site's energy at 0 K, while a measurement is made hot, and averages over many sites.", "clean_boundary": {"method": "r²SCAN", "crystal": "fcc", "sigma": 5, "disorientation_deg": 36.87, "energy_J_m2": 1.457, "excess_volume_A": 0.38, "work_of_separation_J_m2": 4.15, "roomiest_hole_radius_A": 2.2, "roomiest_hole_radius_in_the_bulk_A": 1.9, "repeat_in_coincidence_cells": 1, "found_by": "A search of 1,798 trials on interatomic potentials, ranked by the learned PET-MAD, varied the grains' slide, the boundary's number of atoms and its repeat, at the crystal's composition. r²SCAN relaxed the lowest candidates, and this is the lowest of those that ended soundly, or the simplest that ties with it."}, "in_the_perfect_crystal": [{"form": "in place of Rh", "r²SCAN": {"site_without_the_guest": {"neighbours": "12 Rh at a mean 2.69 Å", "Voronoi_volume_A3": 13.7}, "guest_off_that_site_A": 0.58, "guest_to_neighbours_A": {"Rh": [2.33, 2.33, 2.34, 2.34, 2.76, 2.76, 2.77, 2.77]}, "guest_Voronoi_volume_A3": 13.6, "largest_move_of_the_host_A": 0.03, "guest_Bader_charge_e": -0.33}}, {"form": "interstitial", "r²SCAN": {"nearest_site_of_the_clean_cell_A": 1.9, "guest_to_neighbours_A": {"Rh": [2.13, 2.13, 2.13, 2.13, 2.13, 2.13]}, "guest_Voronoi_volume_A3": 9.7, "largest_move_of_the_host_A": 0.23, "guest_Bader_charge_e": -0.2, "above_the_lowest_eV": 0.86}}], "at_the_boundary": [{"form": "interstitial, on the plane", "such_places_per_nm2": 6.19, "r²SCAN": {"nearest_site_of_the_clean_cell_A": 1.9, "guest_to_neighbours_A": {"Rh": [2.18, 2.18, 2.19, 2.19, 2.25, 2.26]}, "guest_Voronoi_volume_A3": 11.4, "largest_move_of_the_host_A": 0.3, "guest_Bader_charge_e": -0.28, "segregation_energy_eV": -1.81}}, {"form": "in place of Rh, 1.2 Å from the plane", "such_places_per_nm2": 6.19, "r²SCAN": {"site_without_the_guest": {"neighbours": "10 Rh at a mean 2.65 Å", "Voronoi_volume_A3": 14.4}, "guest_off_that_site_A": 0.34, "guest_to_neighbours_A": {"Rh": [2.26, 2.33, 2.34, 2.34, 2.4, 2.76, 2.76]}, "guest_Voronoi_volume_A3": 13.1, "largest_move_of_the_host_A": 0.39, "guest_Bader_charge_e": -0.38, "segregation_energy_eV": -1.73}}, {"form": "in place of Rh, 1.1 Å from the plane", "such_places_per_nm2": 6.19, "r²SCAN": {"site_without_the_guest": {"neighbours": "10 Rh at a mean 2.64 Å", "Voronoi_volume_A3": 14.3}, "guest_off_that_site_A": 0.81, "guest_to_neighbours_A": {"Rh": [2.23, 2.26, 2.26, 2.29, 2.42]}, "guest_Voronoi_volume_A3": 13.7, "largest_move_of_the_host_A": 0.25, "guest_Bader_charge_e": -0.32, "segregation_energy_eV": -1.73}}, {"form": "interstitial, on the plane", "such_places_per_nm2": 6.19, "r²SCAN": {"nearest_site_of_the_clean_cell_A": 2.16, "guest_to_neighbours_A": {"Rh": [2.23, 2.23, 2.29, 2.38, 2.38, 2.42, 2.42]}, "guest_Voronoi_volume_A3": 11.3, "largest_move_of_the_host_A": 0.15, "guest_Bader_charge_e": -0.38, "segregation_energy_eV": -1.7}}, {"form": "interstitial, on the plane", "such_places_per_nm2": 12.38, "r²SCAN": {"nearest_site_of_the_clean_cell_A": 1.63, "guest_to_neighbours_A": {"Rh": [2.14, 2.17, 2.17, 2.26, 2.27]}, "guest_Voronoi_volume_A3": 12.5, "largest_move_of_the_host_A": 0.58, "guest_Bader_charge_e": -0.26, "segregation_energy_eV": -1.43}}, {"form": "near a site of Rh, whose atom it has pushed into a hole, 2.2 Å from the plane", "such_places_per_nm2": 6.19, "r²SCAN": {"site_without_the_guest": {"neighbours": "11 Rh at a mean 2.71 Å", "Voronoi_volume_A3": 15.0}, "guest_off_that_site_A": 0.73, "guest_to_neighbours_A": {"Rh": [2.17, 2.24, 2.26, 2.26, 2.27]}, "guest_Voronoi_volume_A3": 12.5, "largest_move_of_the_host_but_for_the_pushed_atom_A": 0.24, "guest_Bader_charge_e": -0.29, "segregation_energy_eV": -0.95}}], "lowest_form": {"segregation_energy_eV": {"r²SCAN": -1.81, "PBEsol": -1.75, "RPBE": -1.66}, "agreement": "The methods agree on the sign. In r²SCAN, PBEsol and RPBE the boundary binds the guest. They span 0.15 eV, or 8% of the largest."}, "cohesion": {"method": "The cell is parted at the weakest cut that was found for the clean boundary (others may be as weak) by 13 Å of vacuum, with a dipole correction, and relaxed. The change in the work of separation is the guest's energy on the faces less that in its lowest form at the boundary (Rice and Wang's measure), so a positive one strengthens it and a negative one embrittles it. This is ideal brittle parting, with no plasticity, and it matters only as far as the guest gathers there. r²SCAN relaxed 3 of the potential's forms on the faces.", "lab_check": "This sort passed its lab check, of the sign of a guest's effect on cohesion in metals. Most of those measurements are loose, and the size of the change is unchecked.", "doubts": ["Some of these results are doubtful; see the notes after them."], "with_the_guest_in_its_lowest_form_on_or_just_under_either_face": {"form": "added, 1.2 Å beyond the outermost plane of a face", "r²SCAN": {"guest_to_neighbours_A": {"Rh": [2.26, 2.26, 2.27]}, "largest_move_of_the_host_A": 0.11, "guest_Bader_charge_e": -0.37, "change_in_work_function_eV": 0.26, "segregation_energy_eV": -3.79}, "change_in_work_of_separation_eV_per_guest": {"r²SCAN": -1.98, "PBEsol": -1.99, "RPBE": -1.89}, "at_this_coverage": {"r²SCAN": {"J_m2": -0.39, "percent_of_the_clean_work": -9.5}}, "agreement": "The methods agree on the sign. In r²SCAN, PBEsol and RPBE it lowers the work of separation of the boundary. They span 0.10 eV, or 5% of the largest."}, "with_the_guest_left_where_that_cut_finds_it": "the same form", "notes_on_the_results": {"doubts": ["In r²SCAN, on the faces, the cell without the guest is magnetic, which may be an artefact."]}}, "structure": {"about": "The lowest form at the boundary, relaxed in r²SCAN, in Å, from the guest outwards. The boundary is normal to z.", "cell": [[9.502, -4.249, 0.0], [0.0, 8.498, 0.0], [0.0, 0.0, 26.248]], "atoms": "S 0.00 0.00 0.00; Rh 0.00 -0.84 -2.01; Rh 0.00 -0.87 2.00; Rh -2.19 0.00 0.00; Rh 2.19 0.00 0.00; Rh 0.00 1.87 1.24; Rh 0.00 1.89 -1.25; Rh 1.93 -2.53 -1.20; Rh -1.93 -2.53 -1.20; Rh -1.93 -2.55 1.19; Rh 1.93 -2.55 1.19; Rh -1.92 0.92 2.80; Rh 1.92 0.92 2.80; Rh -1.92 0.95 -2.81; Rh 1.92 0.95 -2.81; Rh 0.00 -4.19 0.00; Rh 0.00 -3.35 -2.75; Rh 3.82 -0.78 -1.92; Rh -3.82 -0.80 1.91; Rh 3.82 -0.80 1.91; Rh -3.82 -0.78 -1.91; Rh 0.00 -3.38 2.75; Rh 3.83 1.74 1.21; Rh -3.83 1.74 1.21; Rh 3.82 1.76 -1.21; Rh -1.94 3.46 1.87; Rh -3.83 1.77 -1.21; Rh -1.94 3.48 -1.88; Rh 1.91 -1.60 -3.66; Rh -1.91 -1.60 -3.66; Rh 1.91 -1.63 3.65; Rh -1.91 -1.63 3.65; Rh 0.00 0.07 4.48; Rh 0.00 0.10 -4.49; Rh 0.00 2.62 3.69; Rh 0.00 2.65 -3.69; Rh 3.82 -4.22 0.00; Rh 1.94 -5.02 -1.88; Rh 1.94 -5.04 1.87; Rh -3.82 4.27 0.00; Rh 3.81 -3.32 -2.78; Rh 3.81 -3.35 2.78; Rh 0.00 -2.45 -5.31; Rh 3.80 0.06 4.47; Rh 0.00 -2.49 5.31; Rh -3.80 0.06 4.47; Rh 3.80 0.09 -4.47; Rh -3.80 0.09 -4.47; Rh -3.80 2.63 3.66; Rh -3.80 2.66 -3.66; Rh 1.90 1.77 5.33; Rh -1.90 1.77 5.33; Rh 1.89 1.80 -5.34; Rh -1.90 1.80 -5.34; Rh 1.90 -4.16 -4.46; Rh 1.90 -4.19 4.46; Rh -1.90 4.31 4.46; Rh -1.90 4.34 -4.46; Rh 1.90 -0.75 -6.20; Rh 1.90 -0.79 6.20; Rh -1.90 -0.75 -6.20; Rh -1.90 -0.79 6.20; Rh -3.81 5.15 2.78; Rh 3.80 -2.45 -5.32; Rh -3.80 -2.45 -5.32; Rh 3.80 -2.49 5.32; Rh -3.80 -2.49 5.32; Rh -3.81 5.18 -2.78; Rh 0.00 0.90 7.00; Rh 0.00 0.94 -7.01; Rh 0.00 3.47 6.21; Rh 0.00 3.51 -6.22; Rh 3.80 -5.84 -3.66; Rh 3.80 -5.87 3.66; Rh 1.90 -3.31 -6.99; Rh -1.90 -3.31 -6.99; Rh -1.90 -3.35 6.98; Rh 1.90 -3.35 6.98; Rh 3.80 0.90 6.98; Rh -3.80 0.90 6.98; Rh 3.80 0.94 -6.99; Rh -3.80 0.94 -6.99; Rh 0.00 -1.61 -7.86; Rh 0.00 -1.66 7.86; Rh -3.80 3.46 6.20; Rh -3.80 3.50 -6.20; Rh -1.90 2.59 7.86; Rh 1.90 2.59 7.86; Rh 1.90 2.64 -7.87; Rh -1.90 2.64 -7.87; Rh 3.80 -5.00 -6.20; Rh 3.80 -5.04 6.20; Rh 3.80 -1.61 -7.86; Rh -3.80 -1.61 -7.86; Rh 3.80 -1.66 7.86; Rh -3.80 -1.66 7.86; Rh 1.90 0.04 8.72; Rh -1.90 0.04 8.72; Rh 1.90 0.09 -8.73; Rh -1.90 0.09 -8.73; Rh 0.00 -4.15 -8.73; Rh 0.00 1.73 9.52; Rh 0.00 -4.20 8.73; Rh 0.00 1.78 -9.53; Rh 1.90 -2.47 -9.52; Rh -1.90 -2.47 -9.52; Rh -1.90 -2.52 9.51; Rh 1.90 -2.52 9.51; Rh 3.80 -4.15 -8.72; Rh 3.80 1.73 9.52; Rh -3.80 1.73 9.52; Rh 3.80 -4.20 8.72; Rh 3.80 1.78 -9.52; Rh -3.80 1.78 -9.52; Rh 0.00 -0.74 -10.40; Rh 0.00 -0.80 10.40; Rh -3.80 4.29 8.72; Rh -3.80 4.34 -8.72; Rh 3.80 -0.74 -10.40; Rh -3.80 -0.74 -10.40; Rh -3.80 -0.79 10.40; Rh 3.80 -0.79 10.40; Rh -1.90 3.46 10.41; Rh -1.90 3.51 -10.41; Rh 1.90 0.90 11.29; Rh -1.90 0.90 11.29; Rh 1.90 0.96 -11.30; Rh -1.90 0.96 -11.30; Rh 1.90 -4.99 -10.41; Rh 1.90 -5.04 10.41; Rh 0.00 -3.29 -11.30; Rh 0.00 -3.34 11.29; Rh 1.90 -1.56 -11.94; Rh -1.90 -1.56 -11.94; Rh 1.90 -1.63 11.94; Rh -1.90 -1.63 11.94; Rh 0.00 2.62 11.94; Rh 0.00 2.69 -11.94; Rh 3.80 -3.29 -11.30; Rh 3.80 -3.35 11.29; Rh -3.80 2.62 11.94; Rh -3.80 2.69 -11.94; Rh -3.80 5.15 11.29; Rh -3.80 5.21 -11.30; Rh 0.00 0.10 -13.12; Rh 3.80 0.10 -13.12; Rh -3.80 0.10 -13.12; Rh 3.80 -5.81 -11.94; Rh 3.80 -5.88 11.94; Rh 1.90 -4.15 -13.12; Rh -1.90 4.35 -13.12"}, "run_times": ["relaxations with the learned potential PET-MAD, which propose the guest's sites, 3 runs (108 to 150 atoms): 82 to 442 s each on 16 vCPUs (AMD EPYC).", "r²SCAN relaxation, 4 runs (108 to 109 atoms): 100 to 264 s each on 8 vCPUs (AMD EPYC).", "r²SCAN single point, with a search for lower electronic states, in the DFT code, 10 runs (108 to 151 atoms): 33 to 283 s each on one H200.", "r²SCAN single point, with a search for lower electronic states, in the DFT code, 2 runs (108 to 150 atoms): 38 to 241 s each on one H100.", "PBEsol stresses of the perfect crystal, for its lattice, in the DFT code (1 atoms): 6 s on 16 vCPUs (AMD EPYC).", "PBEsol single point, with a search for lower electronic states, in the DFT code, 2 runs (108 atoms): 144 to 395 s each on 8 vCPUs (AMD EPYC).", "RPBE stresses of the perfect crystal, for its lattice, in the DFT code (1 atoms): 5 s on 16 vCPUs (AMD EPYC).", "RPBE single point, with a search for lower electronic states, in the DFT code, 2 runs (108 atoms): 247 to 441 s each on 8 vCPUs (AMD EPYC).", "r²SCAN relaxation, 7 runs (150 to 151 atoms): 11 to 58 s each on one H200.", "r²SCAN relaxation, 7 runs (150 to 151 atoms): 176 to 327 s each on 16 vCPUs (AMD EPYC).", "PBEsol single point, with a search for lower electronic states, in the DFT code, 3 runs (150 to 151 atoms): 27 to 38 s each on one H200.", "PBEsol single point, with a search for lower electronic states, in the DFT code (150 atoms): 1,067 s on 16 vCPUs (Intel Xeon).", "RPBE single point, with a search for lower electronic states, in the DFT code, 3 runs (150 to 151 atoms): 26 to 40 s each on one H200.", "RPBE single point, with a search for lower electronic states, in the DFT code (150 atoms): 758 s on 16 vCPUs (AMD EPYC)."]}